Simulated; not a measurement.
{"subject": "Diffusion of Au along the Σ5 (210)[001] symmetric tilt boundary of Cu (fcc)", "series": ["Solutes and the host's own atoms diffusing along the Σ5 (210)[001] symmetric tilt boundary of Cu (fcc), in which the moving element changes", "Diffusion of Au along grain boundaries of Cu (fcc), in which the boundary changes", "Diffusion of Au along the Σ5 (210)[001] symmetric tilt boundary of metals, in which the host changes"], "method": "Plane-wave PAW r²SCAN, at a cutoff of 450 eV, with no spin–orbit coupling, zero-point energy, tunnelling or entropy. The periodic cell has 180 sites and one defect, 8.8 Å from its images. Its size is fixed, as are the atoms at its second boundary, 12.3 Å away. The perfect crystal's cell has 108 sites, and meshes that are about as dense. A learned potential proposed the defect's forms and the hops between them, some of several atoms at once, within about 4.5 Å of the boundary. An optimiser of ours then relaxed on r²SCAN's forces the forms that might be lowest, and the forms and saddles of the lowest routes, aiming at 0.03 eV/Å, on 4 k-points and with a Gaussian smearing of 0.25 eV. Those runs had no spin. It passed by those of the host's hops that the potential, corrected by the case's DFT results, put about 0.3 eV or more under their route's top. For some lesser hop it found only a path that stays under the route's top, and no saddle. Each relaxed hop was traced from end to end, in steps that move no atom by more than about 1 Å, so a short one may have no points but its ends and its top. No frequencies were calculated. Each energy is a single point on 27 k-points, with a search for lower electronic states, extrapolated from a smearing of 0.15 eV. There the program solves a few k-points and interpolates to the rest, and the search's trials take a coarser mesh. The other methods are such single points on r²SCAN's deciding structures, on 27 k-points, scaled to their own volume of Cu: PBEsol (360 eV, lengths × 0.9964) and RPBE (360 eV, lengths × 1.0269). Lengths, charges and moments are r²SCAN's. A route is a chain of hops that carries Au on without end, at least partly along the named direction, and its migration barrier is its highest point over that defect's lowest form. A guest and its vacancy or extra atom travel together, within about half the cell's width, so routes on which they part are left out. Each activation energy counts from the lowest state in its own cell, so where the boundary binds the mover it can have a higher one than the crystal and still carry more. An activation energy adds the cost of forming that defect from the lowest state of Au in the same cell, with the host's atoms taken from or given to the perfect crystal.", "known_errors": "In random cases without a gap, a second search, twice as hard and on another potential, changed the easiest direction's value by 0.03 eV on average (2% of the mean value), and by over 0.1 eV in 4 of 32, and the other direction's by 0.02 eV on average (1% of the mean value), and by over 0.1 eV in 3 of 32. In tests, mostly of metals' grain boundaries, a new search in a cell of about twice the area changed the easiest direction's value by 0.15 eV on average (8% of the mean value), and by over 0.1 eV in 7 of 12, and the other direction's by 0.13 eV on average (6% of the mean value), and by over 0.1 eV in 3 of 11. One ordered boundary or interface at 0 K isn't a real one, which is more disordered and has many routes.", "lab_check": "This sort missed its lab check, of activation energies in metals. Differences between guests in one metal were off by 0.41 eV, or 148% of their measured size. Differences between metals' self-diffusion were off by 0.50 eV, or 54% of their measured size. Most guests' measurements are of the triple product, which includes segregation, and were compared with the route's top over the guest in the perfect crystal. The median of three of our higher-energy boundaries stood for a polycrystal. Each was taken in its easiest direction, though a real polycrystal needs the harder ones too.", "clean_boundary": {"method": "r²SCAN", "crystal": "fcc", "sigma": 5, "disorientation_deg": 36.87, "energy_J_m2": 0.999, "excess_volume_A": 0.35, "work_of_separation_J_m2": 2.86, "roomiest_hole_radius_A": 2.02, "roomiest_hole_radius_in_the_bulk_A": 1.79, "repeat_in_coincidence_cells": 1, "found_by": "A search of 1,082 trials on interatomic potentials, ranked by the learned PET-MAD, varied the grains' slide, the boundary's number of atoms and its repeat, at the crystal's composition. r²SCAN relaxed the lowest candidates, and this is the lowest of those that ended soundly, or the simplest that ties with it."}, "doubts": ["Some of these results are doubtful; see the notes after them."], "in_the_perfect_crystal": [{"defect": "Au on a site", "searched": {"PET-MAD": {"starts": 5, "forms": 1}, "r²SCAN": {"forms": 1}}, "forms": [{"form": "A", "Au": {"neighbours_A": {"Cu": [2.59, 2.59, 2.6, 2.6, 2.6, 2.6, 2.6, 2.6, 2.6, 2.6, 2.6, 2.6]}, "next_atom_beyond_those_A": 3.58, "Voronoi_volume_A3": 12.4, "from_the_nearest_Cu_site_A": 0.0, "Bader_charge_e": -0.59}, "over_the_lowest_form_eV": {"r²SCAN": 0.0}}], "lowest_form_over_the_lowest_state_of_Au_here_eV": {"r²SCAN": 0.0, "PBEsol": 0.0, "RPBE": 0.0}}, {"defect": "Au in place of Cu, with one Cu vacancy", "searched": {"PET-MAD": {"starts": 20, "forms": 8, "paths": 19}, "r²SCAN": {"forms": 2, "paths": 2, "further_tops_looked_at": 3}}, "forms": [{"form": "A", "Au": {"neighbours_A": {"Cu": [2.55, 2.55, 2.55, 2.55, 2.59, 2.59, 2.63, 2.63, 2.63, 2.63, 2.67]}, "next_atom_beyond_those_A": 3.47, "Voronoi_volume_A3": 13.5, "from_the_nearest_Cu_site_A": 0.12, "Bader_charge_e": -0.55}, "emptiest_Cu_site_before_it_was_emptied": {"neighbours_A": {"Cu": [2.53, 2.53, 2.53, 2.53, 2.53, 2.53, 2.53, 2.53, 2.53, 2.53, 2.53, 2.53]}, "next_atom_beyond_those_A": 3.58, "Voronoi_volume_A3": 11.4}, "nearest_atom_to_that_site_now_A": 2.41, "Au_to_that_A": 2.41, "over_the_lowest_form_eV": {"r²SCAN": 0.0}}, {"form": "B", "Au": {"neighbours_A": {"Cu": [2.58, 2.59, 2.59, 2.59, 2.59, 2.59, 2.59, 2.59, 2.6, 2.6, 2.6, 2.6]}, "next_atom_beyond_those_A": 3.58, "Voronoi_volume_A3": 12.3, "from_the_nearest_Cu_site_A": 0.02, "Bader_charge_e": -0.6}, "emptiest_Cu_site_before_it_was_emptied": {"neighbours_A": {"Cu": [2.53, 2.53, 2.53, 2.53, 2.53, 2.53, 2.53, 2.53, 2.53, 2.53, 2.53, 2.53]}, "next_atom_beyond_those_A": 3.58, "Voronoi_volume_A3": 11.4}, "nearest_atom_to_that_site_now_A": 2.49, "Au_to_that_A": 3.56, "over_the_lowest_form_eV": {"r²SCAN": 0.16}}], "lowest_form_over_the_lowest_state_of_Au_here_eV": {"r²SCAN": 0.99, "PBEsol": 1.1, "RPBE": 0.87}, "main_hops": [{"hop": 1, "between_forms": ["A", "B"], "atoms_that_move_A": [["Cu", 2.47]], "Cu_at_the_top": {"neighbours_A": {"Cu": [2.33, 2.33, 2.37, 2.37, 2.65, 2.69, 2.83], "Au": [2.7]}, "next_atom_beyond_those_A": 3.25, "Voronoi_volume_A3": 14.5, "Bader_charge_e": 0.12}, "top_over_its_two_ends_eV": {"r²SCAN": [0.81, 0.65]}, "top_over_the_lowest_form_eV": {"r²SCAN": 0.81}}, {"hop": 2, "between_forms": ["A", "A"], "atoms_that_move_A": [["Au", 2.3]], "Au_at_the_top": {"neighbours_A": {"Cu": [2.44, 2.44, 2.45, 2.45, 2.75, 2.75, 2.76, 2.76]}, "next_atom_beyond_those_A": 3.31, "Voronoi_volume_A3": 15.3, "Bader_charge_e": -0.45}, "top_over_its_two_ends_eV": {"r²SCAN": [0.81, 0.81]}, "top_over_the_lowest_form_eV": {"r²SCAN": 0.81}}], "lowest_route_in_any_direction": {"hops_in_a_repeat": 7, "repeat_A": 2.53, "highest_hop": 2, "migration_barrier_eV": {"r²SCAN": 0.81, "PBEsol": 0.83, "RPBE": 0.7}}}, {"defect": "Au as an interstitial, or on a site beside an interstitial Cu atom", "not_calculated": "The learned potential put this defect's forms, and any routes that it found, over 1 eV above another's."}], "at_the_boundary": [{"defect": "Au on a site", "searched": {"PET-MAD": {"starts": 22, "forms": 6}, "r²SCAN": {"forms": 1}}, "forms": [{"form": "A", "Au": {"height_A": 0.0, "neighbours_A": {"Cu": [2.66, 2.66, 2.66, 2.67, 2.68, 2.68, 2.68, 2.68, 2.7, 2.71, 2.71, 2.72]}, "next_atom_beyond_those_A": 3.58, "Voronoi_volume_A3": 14.2, "from_the_nearest_Cu_site_A": 0.06, "Bader_charge_e": -0.52}, "over_the_lowest_form_eV": {"r²SCAN": 0.0}}], "lowest_form_over_the_lowest_state_of_Au_here_eV": {"r²SCAN": 0.0, "PBEsol": 0.0, "RPBE": 0.0}}, {"defect": "Au in place of Cu, with one Cu vacancy", "searched": {"PET-MAD": {"starts": 219, "forms": 172, "paths": 161}, "r²SCAN": {"forms": 9, "paths": 5, "further_tops_looked_at": 4}}, "forms": [{"form": "A", "Au": {"height_A": 0.0, "neighbours_A": {"Cu": [2.62, 2.62, 2.68, 2.76, 2.76, 2.77, 2.77, 2.85, 2.86, 3.11, 3.12, 3.12, 3.13, 3.34, 3.35]}, "next_atom_beyond_those_A": 3.75, "Voronoi_volume_A3": 15.7, "from_the_nearest_Cu_site_A": 1.13, "Bader_charge_e": -0.46}, "emptiest_Cu_site_before_it_was_emptied": {"height_A": 1.13, "neighbours_A": {"Cu": [2.27, 2.4, 2.44, 2.44, 2.45, 2.45, 2.47, 2.62, 2.62, 2.7]}, "next_atom_beyond_those_A": 3.44, "Voronoi_volume_A3": 11.8}, "nearest_atom_to_that_site_now_A": 1.14, "Au_to_that_A": 1.14, "over_the_lowest_form_eV": {"r²SCAN": 0.0}}, {"form": "B", "Au": {"height_A": 1.41, "neighbours_A": {"Cu": [2.57, 2.57, 2.58, 2.58, 2.59, 2.59, 2.8, 2.81, 2.82, 2.83, 2.97, 3.1]}, "next_atom_beyond_those_A": 3.47, "Voronoi_volume_A3": 14.5, "from_the_nearest_Cu_site_A": 0.27, "Bader_charge_e": -0.49}, "emptiest_Cu_site_before_it_was_emptied": {"height_A": 1.13, "neighbours_A": {"Cu": [2.27, 2.4, 2.44, 2.44, 2.45, 2.45, 2.47, 2.62, 2.62, 2.7]}, "next_atom_beyond_those_A": 3.44, "Voronoi_volume_A3": 11.8}, "nearest_atom_to_that_site_now_A": 1.69, "Au_to_that_A": 2.37, "over_the_lowest_form_eV": {"r²SCAN": 0.27}}, {"form": "C", "Au": {"height_A": 1.1, "neighbours_A": {"Cu": [2.39, 2.5, 2.52, 2.54, 2.57, 2.59, 2.64, 2.64, 2.69, 2.76]}, "next_atom_beyond_those_A": 3.41, "Voronoi_volume_A3": 13.2, "from_the_nearest_Cu_site_A": 0.12, "Bader_charge_e": -0.59}, "emptiest_Cu_site_before_it_was_emptied": {"height_A": 1.13, "neighbours_A": {"Cu": [2.27, 2.4, 2.44, 2.44, 2.45, 2.45, 2.47, 2.62, 2.62, 2.7]}, "next_atom_beyond_those_A": 3.44, "Voronoi_volume_A3": 11.8}, "nearest_atom_to_that_site_now_A": 1.74, "Au_to_that_A": 4.32, "over_the_lowest_form_eV": {"r²SCAN": 0.71}}], "lowest_form_over_the_lowest_state_of_Au_here_eV": {"r²SCAN": 0.29, "PBEsol": 0.28, "RPBE": 0.24}, "main_hops": [{"hop": 1, "between_forms": ["A", "one that isn't listed"], "atoms_that_move_A": [["Cu", 2.45], ["Cu", 2.38], ["Au", 1.05]], "Au_at_the_top": {"height_A": 0.95, "neighbours_A": {"Cu": [2.4, 2.54, 2.56, 2.56, 2.57, 2.61, 2.62, 2.64, 2.71, 2.72]}, "next_atom_beyond_those_A": 3.41, "Voronoi_volume_A3": 13.5, "Bader_charge_e": -0.57}, "top_over_the_lowest_form_eV": {"r²SCAN": 0.93}}, {"hop": 2, "between_forms": ["C", "B"], "atoms_that_move_A": [["Au", 2.28], ["Cu", 2.07]], "Au_at_the_top": {"height_A": 1.23, "neighbours_A": {"Cu": [2.44, 2.47, 2.49, 2.51, 2.55, 2.59, 2.69, 2.94, 2.99, 3.01, 3.05, 3.12]}, "next_atom_beyond_those_A": 3.6, "Voronoi_volume_A3": 13.9, "Bader_charge_e": -0.55}, "top_over_its_two_ends_eV": {"r²SCAN": [0.29, 0.73]}, "top_over_the_lowest_form_eV": {"r²SCAN": 1.0}}], "lowest_route_along_[001]": {"hops_in_a_repeat": 11, "repeat_A": {"[001]": 1.79, "[1-20]": 4.0}, "highest_hop": 2, "migration_barrier_eV": {"r²SCAN": 1.0, "PBEsol": 1.06, "RPBE": 0.81}}, "lowest_route_along_[1-20]": {"hops_in_a_repeat": 11, "repeat_A": {"[001]": 1.79, "[1-20]": 4.0}, "highest_hop": 2, "migration_barrier_eV": {"r²SCAN": 1.0, "PBEsol": 1.06, "RPBE": 0.81}}}, {"defect": "Au as an interstitial, or on a site beside an interstitial Cu atom", "searched": {"PET-MAD": {"starts": 146, "forms": 40, "paths": 304}, "r²SCAN": {"forms": 17, "paths": 17, "further_tops_looked_at": 8}}, "forms": [{"form": "A", "Au": {"height_A": 0.0, "neighbours_A": {"Cu": [2.63, 2.65, 2.65, 2.69, 2.69, 2.69, 2.69, 2.75, 2.75, 2.75, 2.76, 2.83, 2.83]}, "next_atom_beyond_those_A": 3.56, "Voronoi_volume_A3": 14.3, "from_the_nearest_Cu_site_A": 0.08, "Bader_charge_e": -0.47}, "Cu_atom_farthest_off_a_site": {"height_A": 0.0, "neighbours_A": {"Cu": [2.28, 2.28, 2.34, 2.34, 2.35, 2.37, 2.37, 2.57, 2.86, 2.87], "Au": [2.63]}, "next_atom_beyond_those_A": 3.62, "Voronoi_volume_A3": 10.5, "from_the_nearest_Cu_site_A": 2.0}, "Au_to_that_A": 2.63, "host_atoms_well_off_their_sites": 1, "over_the_lowest_form_eV": {"r²SCAN": 0.0}}, {"form": "B", "Au": {"height_A": 0.0, "neighbours_A": {"Cu": [2.57, 2.63, 2.63, 2.65, 2.65, 2.65, 2.65, 2.75, 2.75, 2.79, 2.79, 2.8, 2.8]}, "next_atom_beyond_those_A": 3.59, "Voronoi_volume_A3": 13.8, "from_the_nearest_Cu_site_A": 0.21, "Bader_charge_e": -0.51}, "Cu_atom_farthest_off_a_site": {"height_A": 0.0, "neighbours_A": {"Cu": [2.23, 2.23, 2.4, 2.4, 2.4, 2.4, 2.46, 2.46], "Au": [2.57]}, "next_atom_beyond_those_A": 3.11, "Voronoi_volume_A3": 10.8, "from_the_nearest_Cu_site_A": 1.84}, "Au_to_that_A": 2.57, "host_atoms_well_off_their_sites": 1, "over_the_lowest_form_eV": {"r²SCAN": 0.15}}, {"form": "C", "Au": {"height_A": 1.07, "neighbours_A": {"Cu": [2.38, 2.55, 2.56, 2.56, 2.56, 2.58, 2.58, 2.71, 2.71, 2.71]}, "next_atom_beyond_those_A": 3.47, "Voronoi_volume_A3": 13.5, "from_the_nearest_Cu_site_A": 0.12, "Bader_charge_e": -0.58}, "Cu_atom_farthest_off_a_site": {"height_A": 0.0, "neighbours_A": {"Cu": [2.26, 2.27, 2.35, 2.35, 2.36, 2.36, 2.4, 2.54, 2.55, 2.93, 2.94]}, "next_atom_beyond_those_A": 3.47, "Voronoi_volume_A3": 10.6, "from_the_nearest_Cu_site_A": 1.95}, "Au_to_that_A": 3.47, "host_atoms_well_off_their_sites": 1, "over_the_lowest_form_eV": {"r²SCAN": 0.43}}, {"form": "D", "Au": {"height_A": 0.0, "neighbours_A": {"Cu": [2.43, 2.46, 2.57, 2.57, 2.64, 2.86, 2.86, 2.92, 2.92, 3.02, 3.03]}, "next_atom_beyond_those_A": 3.44, "Voronoi_volume_A3": 15.3, "from_the_nearest_Cu_site_A": 1.45, "Bader_charge_e": -0.47}, "Cu_atom_farthest_off_a_site": {"height_A": 0.0, "neighbours_A": {"Cu": [2.27, 2.27, 2.35, 2.35, 2.36, 2.36, 2.36, 2.56, 2.72, 2.82, 2.83]}, "next_atom_beyond_those_A": 3.61, "Voronoi_volume_A3": 10.6, "from_the_nearest_Cu_site_A": 1.94}, "Au_to_that_A": 3.61, "host_atoms_well_off_their_sites": 3, "over_the_lowest_form_eV": {"r²SCAN": 0.86}}, {"form": "E", "Au": {"height_A": 0.07, "neighbours_A": {"Cu": [2.57, 2.63, 2.63, 2.65, 2.68, 2.69, 2.73, 2.77, 2.82, 2.85, 2.88, 2.9, 2.98]}, "next_atom_beyond_those_A": 3.31, "Voronoi_volume_A3": 14.7, "from_the_nearest_Cu_site_A": 0.09, "Bader_charge_e": -0.45}, "Cu_atom_farthest_off_a_site": {"height_A": 0.01, "neighbours_A": {"Cu": [2.27, 2.28, 2.32, 2.33, 2.35, 2.37, 2.37, 2.54, 2.91, 2.91], "Au": [2.65]}, "next_atom_beyond_those_A": 3.54, "Voronoi_volume_A3": 10.5, "from_the_nearest_Cu_site_A": 1.98}, "Au_to_that_A": 2.65, "host_atoms_well_off_their_sites": 2, "over_the_lowest_form_eV": {"r²SCAN": 1.02}}], "lowest_form_over_the_lowest_state_of_Au_here_eV": {"r²SCAN": 0.31, "PBEsol": 0.3, "RPBE": 0.28}, "main_hops": [{"hop": 1, "between_forms": ["one that isn't listed", "one that isn't listed"], "atoms_that_move_A": [["Cu", 1.91], ["Au", 1.72], ["Cu", 1.61]], "Au_at_the_top": {"height_A": 0.0, "neighbours_A": {"Cu": [2.53, 2.56, 2.74, 2.74, 2.75, 2.75, 2.75, 2.75, 2.81, 2.81, 2.93]}, "next_atom_beyond_those_A": 3.27, "Voronoi_volume_A3": 15.2, "Bader_charge_e": -0.47}, "top_over_the_lowest_form_eV": {"r²SCAN": 1.13}}, {"hop": 2, "between_forms": ["E", "A"], "atoms_that_move_A": [["Cu", 2.46], ["Cu", 2.05]], "Cu_at_the_top": {"height_A": 1.77, "neighbours_A": {"Cu": [2.28, 2.29, 2.35, 2.46, 2.58, 2.78, 2.82], "Au": [2.6]}, "next_atom_beyond_those_A": 2.89, "Voronoi_volume_A3": 13.3, "Bader_charge_e": 0.08}, "top_over_its_two_ends_eV": {"r²SCAN": [0.14, 1.15]}, "top_over_the_lowest_form_eV": {"r²SCAN": 1.15}}, {"hop": 3, "between_forms": ["D", "E"], "atoms_that_move_A": [["Cu", 1.85], ["Au", 1.68], ["Cu", 1.65]], "Au_at_the_top": {"height_A": 0.0, "neighbours_A": {"Cu": [2.55, 2.62, 2.73, 2.74, 2.75, 2.76, 2.76, 2.76, 2.8, 2.8, 2.9]}, "next_atom_beyond_those_A": 3.41, "Voronoi_volume_A3": 15.4, "Bader_charge_e": -0.47}, "top_over_its_two_ends_eV": {"r²SCAN": [0.36, 0.21]}, "top_over_the_lowest_form_eV": {"r²SCAN": 1.22}}, {"hop": 4, "between_forms": ["C", "B"], "atoms_that_move_A": [["Au", 2.58], ["Cu", 2.53], ["Cu", 2.44], ["Cu", 1.97]], "Au_at_the_top": {"height_A": 0.58, "neighbours_A": {"Cu": [2.41, 2.47, 2.48, 2.51, 2.69, 2.71, 2.75, 2.76, 2.82]}, "next_atom_beyond_those_A": 3.33, "Voronoi_volume_A3": 14.5, "Bader_charge_e": -0.5}, "top_over_its_two_ends_eV": {"r²SCAN": [0.98, 1.27]}, "top_over_the_lowest_form_eV": {"r²SCAN": 1.42}}], "lowest_route_along_[001]": {"hops_in_a_repeat": 11, "repeat_A": {"[001]": 3.58, "[1-20]": 0.0}, "highest_hop": 3, "migration_barrier_eV": {"r²SCAN": 1.22, "PBEsol": 1.29, "RPBE": 1.07}}, "lowest_route_along_[1-20]": {"hops_in_a_repeat": 5, "repeat_A": {"[001]": 1.79, "[1-20]": 4.0}, "highest_hop": 4, "migration_barrier_eV": {"r²SCAN": 1.42, "PBEsol": 1.5, "RPBE": 1.21}}}], "result": {"in the perfect crystal": {"carried_in_r²SCAN_by": "Au in place of Cu, with one Cu vacancy", "activation_energy_eV": {"r²SCAN": 1.8, "PBEsol": 1.93, "RPBE": 1.57}}, "along [001]": {"carried_in_r²SCAN_by": "Au in place of Cu, with one Cu vacancy", "activation_energy_eV": {"r²SCAN": 1.3, "PBEsol": 1.34, "RPBE": 1.06}}, "along [1-20]": {"carried_in_r²SCAN_by": "Au in place of Cu, with one Cu vacancy", "activation_energy_eV": {"r²SCAN": 1.3, "PBEsol": 1.34, "RPBE": 1.06}}, "segregation_energy_eV_negative_if_bound": {"r²SCAN": -0.61, "PBEsol": -0.58, "RPBE": -0.47}, "easiest_top_over_the_lowest_state_in_the_perfect_crystal_eV": {"r²SCAN": 0.69, "PBEsol": 0.76, "RPBE": 0.59}, "easiest_direction_less_the_perfect_crystal_eV": {"r²SCAN": -0.5, "PBEsol": -0.59, "RPBE": -0.51}, "agreement": "The methods agree on the sign. In r²SCAN, PBEsol and RPBE the activation energy is lower along the boundary. They span 0.09 eV, or 15% of the largest.", "with_the_segregation_energy_counted": {"about": "That difference plus the segregation energy is the change in the activation energy of the flux of Au, while it's dilute and in equilibrium with the perfect crystal. A strongly bound one soon fills its sites, and then gains less.", "easiest_direction_less_the_perfect_crystal_eV": {"r²SCAN": -1.11, "PBEsol": -1.17, "RPBE": -0.97}, "agreement": "The methods agree on the sign. In r²SCAN, PBEsol and RPBE that flux has a lower activation energy along the boundary. They span 0.20 eV, or 17% of the largest."}, "log10_rates": {"about": "The common logarithm of (kT/h) exp(−E/kT), per second, with that activation energy as E. The prefactor is assumed, and entropies and correlation are left out, so it may be off by a few powers of ten.", "at_100_C": {"easiest direction": {"r²SCAN": -4.7, "PBEsol": -5.2, "RPBE": -1.4, "spread": 3.8}, "perfect crystal": {"r²SCAN": -11.4, "PBEsol": -13.2, "RPBE": -8.3, "spread": 4.9}}, "at_400_C": {"easiest direction": {"r²SCAN": 3.4, "PBEsol": 3.1, "RPBE": 5.2, "spread": 2.1}, "perfect crystal": {"r²SCAN": -0.3, "PBEsol": -1.3, "RPBE": 1.4, "spread": 2.7}}}}, "structures": {"of": "Au in place of Cu, with one Cu vacancy, at the boundary, relaxed in r²SCAN", "cell_A": [[10.727, 0.0, 0.0], [3.5757, 7.9954, 0.0], [0.0, 0.0, 24.6857]], "boundary_at_z_A": 12.34, "symbols": "Cu Cu Cu Cu Cu Cu Cu Cu Cu Cu Cu Cu Cu Cu Cu Cu Cu Cu Cu Cu Cu Cu Cu Cu Cu Cu Cu Cu Cu Cu Cu Cu Cu Cu Cu Cu Cu Cu Cu Cu Cu Cu Cu Cu Cu Cu Cu Cu Cu Cu Cu Cu Cu Cu Cu Cu Cu Cu Cu Cu Cu Cu Cu Cu Cu Cu Cu Cu Cu Cu Cu Cu Cu Cu Cu Cu Cu Cu Cu Cu Cu Cu Cu Cu Cu Cu Cu Cu Cu Cu Cu Cu Cu Cu Cu Cu Cu Cu Cu Cu Cu Cu Cu Cu Cu Cu Cu Cu Cu Cu Cu Cu Cu Cu Cu Cu Cu Cu Cu Cu Cu Cu Cu Cu Cu Cu Cu Cu Cu Cu Cu Cu Cu Cu Cu Cu Cu Cu Cu Cu Cu Cu Cu Cu Cu Cu Cu Cu Cu Cu Cu Cu Cu Cu Cu Cu Cu Cu Cu Cu Cu Cu Cu Cu Cu Cu Cu Cu Cu Cu Cu Cu Cu Cu Cu Cu Cu Cu Au", "lowest_form_A": [[-0.89, 3.9, 0.0], [0.89, 2.36, 1.13], [2.68, 0.77, 1.67], [2.68, 0.77, 23.01], [0.89, 2.36, 23.55], [2.68, 3.9, 0.0], [4.47, 2.36, 1.13], [6.26, 0.77, 1.67], [6.26, 0.77, 23.01], [4.47, 2.36, 23.55], [0.89, 7.9, 0.0], [2.68, 6.36, 1.13], [4.47, 4.77, 1.67], [4.47, 4.77, 23.01], [2.68, 6.36, 23.55], [6.26, 3.9, 0.0], [8.04, 2.36, 1.13], [9.83, 0.77, 1.67], [9.83, 0.77, 23.01], [8.04, 2.36, 23.55], [4.47, 7.9, 0.0], [6.26, 6.36, 1.13], [8.04, 4.77, 1.67], [8.04, 4.77, 23.01], [6.26, 6.36, 23.55], [8.04, 7.9, 0.0], [9.83, 6.36, 1.13], [11.62, 4.77, 1.67], [11.62, 4.77, 23.01], [9.83, 6.36, 23.55], [-0.89, 3.21, 2.57], [0.89, 1.57, 3.41], [0.89, 3.99, 4.18], [-0.89, 2.4, 5.0], [0.89, 0.79, 5.8], [0.89, 3.19, 6.61], [2.65, 1.59, 7.42], [0.9, 0.0, 8.23], [0.89, 2.39, 9.08], [2.61, 0.8, 9.88], [-0.82, 3.17, 10.8], [2.88, -0.07, 12.34], [-0.83, 0.79, 14.79], [-0.82, 3.17, 13.89], [2.62, 0.8, 14.8], [0.89, 2.4, 15.6], [0.9, 0.0, 16.45], [2.65, 1.6, 17.26], [0.89, 3.2, 18.08], [0.89, 0.79, 18.89], [-0.89, 2.4, 19.69], [0.89, 3.99, 20.5], [0.89, 1.57, 21.28], [-0.89, 3.21, 22.11], [2.68, 3.21, 2.57], [4.47, 1.57, 3.41], [4.46, 3.99, 4.17], [2.67, 2.39, 4.99], [4.46, 0.8, 5.8], [4.45, 3.19, 6.58], [6.25, 1.6, 7.39], [4.44, 0.01, 8.19], [4.43, 2.42, 8.96], [6.25, 0.78, 9.77], [2.6, 3.18, 10.8], [4.48, 1.62, 11.21], [6.23, 0.06, 12.34], [4.48, 1.62, 13.47], [2.6, 3.19, 13.89], [6.25, 0.79, 14.92], [4.43, 2.42, 15.72], [4.44, 0.01, 16.49], [6.25, 1.6, 17.29], [4.45, 3.19, 18.1], [4.46, 0.8, 18.89], [2.67, 2.39, 19.69], [4.46, 3.99, 20.51], [4.47, 1.57, 21.27], [2.68, 3.21, 22.11], [0.89, 7.21, 2.57], [2.68, 5.57, 3.41], [2.68, 7.99, 4.16], [0.89, 6.4, 4.98], [2.68, 4.79, 5.8], [2.69, 7.2, 6.57], [4.46, 5.58, 7.39], [2.66, 3.99, 8.24], [2.7, 6.44, 8.96], [4.46, 4.77, 9.8], [0.86, 7.2, 10.63], [2.7, 5.64, 11.2], [4.48, 4.07, 12.34], [2.7, 5.64, 13.48], [0.86, 7.2, 14.05], [4.46, 4.77, 14.88], [2.7, 6.44, 15.73], [2.66, 3.99, 16.45], [4.46, 5.58, 17.29], [2.69, 7.2, 18.11], [2.68, 4.79, 18.88], [0.89, 6.4, 19.7], [2.68, 7.99, 20.52], [2.68, 5.57, 21.27], [0.89, 7.21, 22.12], [6.26, 3.21, 2.57], [8.05, 1.58, 3.41], [8.05, 3.99, 4.18], [6.26, 2.4, 4.99], [8.06, 0.8, 5.8], [8.06, 3.2, 6.59], [9.86, 1.59, 7.43], [8.07, 0.01, 8.21], [8.08, 2.41, 8.96], [9.9, 0.79, 9.89], [6.25, 3.2, 10.66], [8.02, 1.61, 11.21], [9.65, -0.05, 12.34], [8.02, 1.62, 13.47], [6.25, 3.21, 14.03], [8.08, 2.41, 15.72], [8.07, 0.01, 16.48], [9.86, 1.59, 17.26], [8.06, 3.2, 18.1], [8.06, 0.8, 18.88], [6.26, 2.4, 19.7], [8.05, 3.99, 20.51], [8.05, 1.58, 21.27], [6.26, 3.21, 22.11], [4.47, 7.2, 2.57], [6.26, 5.57, 3.41], [6.25, 7.99, 4.16], [4.47, 6.39, 4.98], [6.26, 4.78, 5.8], [6.24, 7.19, 6.57], [8.04, 5.59, 7.39], [6.25, 3.99, 8.2], [6.24, 6.42, 8.96], [8.06, 4.74, 9.78], [4.49, 7.26, 10.8], [6.27, 5.6, 11.21], [8.03, 4.05, 12.34], [6.28, 5.6, 13.48], [4.49, 7.26, 13.88], [8.06, 4.74, 14.9], [6.24, 6.42, 15.73], [6.25, 3.99, 16.48], [8.04, 5.59, 17.29], [6.24, 7.19, 18.11], [6.26, 4.78, 18.89], [4.47, 6.39, 19.71], [6.26, 7.99, 20.52], [6.26, 5.57, 21.27], [4.47, 7.2, 22.12], [8.04, 7.2, 2.57], [9.83, 5.57, 3.41], [9.83, 7.99, 4.17], [8.04, 6.4, 4.98], [9.84, 4.8, 5.81], [9.83, 7.21, 6.57], [11.63, 5.61, 7.39], [9.86, 3.98, 8.23], [9.83, 6.42, 8.92], [11.62, 4.79, 9.79], [8.05, 7.2, 10.59], [9.79, 5.63, 11.2], [11.61, 4.34, 12.34], [9.79, 5.63, 13.48], [8.05, 7.21, 14.09], [11.61, 4.79, 14.89], [9.83, 6.42, 15.76], [9.85, 3.98, 16.46], [11.63, 5.61, 17.3], [9.83, 7.21, 18.11], [9.84, 4.8, 18.87], [8.04, 6.39, 19.7], [9.83, 8.0, 20.52], [9.84, 5.57, 21.27], [8.05, 7.2, 22.12], [0.91, 1.66, 12.34]], "top_of_the_easiest_route_A": [[-0.89, 3.9, 0.0], [0.89, 2.36, 1.13], [2.68, 0.77, 1.67], [2.68, 0.77, 23.01], [0.89, 2.36, 23.55], [2.68, 3.9, 0.0], [4.47, 2.36, 1.13], [6.26, 0.77, 1.67], [6.26, 0.77, 23.01], [4.47, 2.36, 23.55], [0.89, 7.9, 0.0], [2.68, 6.36, 1.13], [4.47, 4.77, 1.67], [4.47, 4.77, 23.01], [2.68, 6.36, 23.55], [6.26, 3.9, 0.0], [8.04, 2.36, 1.13], [9.83, 0.77, 1.67], [9.83, 0.77, 23.01], [8.04, 2.36, 23.55], [4.47, 7.9, 0.0], [6.26, 6.36, 1.13], [8.04, 4.77, 1.67], [8.04, 4.77, 23.01], [6.26, 6.36, 23.55], [8.04, 7.9, 0.0], [9.83, 6.36, 1.13], [11.62, 4.77, 1.67], [11.62, 4.77, 23.01], [9.83, 6.36, 23.55], [-0.89, 3.2, 2.56], [0.89, 1.55, 3.4], [0.9, 3.95, 4.17], [-0.88, 2.35, 4.97], [0.89, 0.74, 5.79], [0.89, 3.12, 6.6], [2.68, 1.52, 7.35], [0.88, -0.07, 8.24], [0.92, 2.3, 9.06], [2.89, 0.71, 9.65], [-0.79, 3.04, 10.81], [3.01, 0.01, 12.43], [0.89, 1.78, 13.28], [-0.93, 3.25, 14.0], [2.65, 0.84, 14.85], [0.89, 2.45, 15.66], [0.88, 0.03, 16.45], [2.65, 1.63, 17.29], [0.89, 3.23, 18.1], [0.89, 0.82, 18.89], [-0.89, 2.42, 19.71], [0.89, 4.01, 20.52], [0.89, 1.58, 21.28], [-0.89, 3.22, 22.12], [2.68, 3.19, 2.56], [4.47, 1.55, 3.4], [4.47, 3.96, 4.16], [2.67, 2.35, 4.97], [4.48, 0.75, 5.76], [4.46, 3.15, 6.54], [6.28, 1.55, 7.34], [4.54, -0.1, 8.12], [4.52, 2.34, 8.9], [6.28, 0.7, 9.75], [2.59, 3.04, 10.88], [4.56, 1.59, 11.2], [6.24, 0.03, 12.36], [4.51, 1.7, 13.47], [2.68, 3.28, 13.98], [6.23, 0.84, 14.97], [4.44, 2.48, 15.74], [4.43, 0.04, 16.52], [6.24, 1.64, 17.33], [4.45, 3.23, 18.12], [4.45, 0.82, 18.9], [2.67, 2.42, 19.71], [4.46, 4.0, 20.53], [4.46, 1.58, 21.28], [2.68, 3.22, 22.12], [0.9, 7.19, 2.56], [2.68, 5.54, 3.4], [2.69, 7.95, 4.16], [0.9, 6.35, 4.97], [2.67, 4.74, 5.79], [2.68, 7.14, 6.56], [4.44, 5.53, 7.38], [2.65, 3.88, 8.2], [2.65, 6.33, 8.93], [4.37, 4.63, 9.75], [0.92, 7.09, 10.74], [1.02, 4.7, 9.89], [4.45, 4.1, 12.33], [2.59, 5.68, 13.34], [0.82, 7.26, 14.1], [4.43, 4.87, 14.84], [2.68, 6.46, 15.68], [2.67, 4.04, 16.48], [4.45, 5.63, 17.28], [2.68, 7.22, 18.1], [2.67, 4.82, 18.89], [0.89, 6.42, 19.71], [2.68, 8.01, 20.52], [2.68, 5.58, 21.28], [0.89, 7.21, 22.12], [6.26, 3.2, 2.56], [8.05, 1.55, 3.4], [8.06, 3.96, 4.16], [6.27, 2.37, 4.96], [8.06, 0.75, 5.76], [8.07, 3.15, 6.57], [9.84, 1.55, 7.39], [8.01, -0.08, 8.14], [8.01, 2.4, 8.94], [9.65, 0.72, 9.71], [6.22, 3.27, 10.66], [7.94, 1.63, 11.22], [9.55, 0.16, 12.48], [7.95, 1.71, 13.5], [6.22, 3.3, 14.06], [9.84, 0.86, 14.87], [8.03, 2.46, 15.77], [8.05, 0.05, 16.51], [9.84, 1.63, 17.3], [8.04, 3.23, 18.13], [8.05, 0.82, 18.9], [6.25, 2.42, 19.72], [8.04, 4.01, 20.52], [8.05, 1.59, 21.28], [6.26, 3.21, 22.12], [4.47, 7.19, 2.56], [6.26, 5.55, 3.41], [6.26, 7.96, 4.16], [4.46, 6.35, 4.97], [6.26, 4.75, 5.78], [6.25, 7.14, 6.55], [8.09, 5.5, 7.38], [6.25, 3.96, 8.17], [6.28, 6.34, 8.88], [8.01, 4.73, 9.82], [3.38, 6.23, 11.22], [6.0, 5.8, 11.15], [8.01, 4.08, 12.33], [6.3, 5.67, 13.42], [4.45, 7.28, 13.84], [8.03, 4.81, 14.92], [6.22, 6.46, 15.71], [6.22, 4.04, 16.5], [8.02, 5.63, 17.31], [6.23, 7.22, 18.11], [6.24, 4.81, 18.9], [4.46, 6.41, 19.71], [6.25, 8.0, 20.52], [6.25, 5.58, 21.28], [4.47, 7.21, 22.12], [8.05, 7.19, 2.57], [9.84, 5.55, 3.41], [9.84, 7.96, 4.15], [8.05, 6.35, 4.97], [9.85, 4.73, 5.8], [9.86, 7.12, 6.53], [11.63, 5.51, 7.38], [9.88, 3.91, 8.29], [9.88, 6.32, 8.95], [8.09, 7.11, 10.64], [9.84, 5.49, 11.19], [11.6, 4.18, 12.38], [9.8, 5.66, 13.47], [8.09, 7.24, 14.14], [11.61, 4.82, 14.89], [9.83, 6.44, 15.78], [9.83, 4.03, 16.49], [11.63, 5.63, 17.3], [9.83, 7.23, 18.13], [9.83, 4.82, 18.89], [8.04, 6.41, 19.71], [9.83, 8.01, 20.52], [9.83, 5.58, 21.28], [8.04, 7.21, 22.12], [0.94, 0.55, 11.11]]}, "notes_on_the_results": {"doubts": ["For Au as an interstitial, or on a site beside an interstitial Cu atom, at the boundary: its highest hop along [1-20] moves 4 atoms at once, by 9.5 Å in all, in a cell only 8.8 Å wide, so its barrier may depend on that width."]}, "run_times": ["search for forms and paths on the learned potential PET-MAD, 22 runs (107 to 181 atoms): 2 to 2,734 s each on 8 vCPUs (AMD EPYC, AMD EPYC 9755, Intel Xeon).", "search for forms and paths on the learned potential PET-MAD, 3 runs (179 to 181 atoms): 63 to 4,607 s each on 16 vCPUs (AMD EPYC, AMD EPYC 9755).", "r²SCAN relaxations of forms, paths and saddles in the DFT code, 36 runs (179 to 181 atoms): 65 to 2,709 s each on 16 vCPUs (AMD EPYC, Intel Xeon).", "r²SCAN single point, with a search for lower electronic states, in the DFT code, 12 runs (107 to 181 atoms): 34 to 61 s each on one H200.", "PBEsol stresses of the perfect crystal, for its lattice, in the DFT code (1 atoms): 4 s on 16 vCPUs (AMD EPYC).", "PBEsol single point, with a search for lower electronic states, in the DFT code, 4 runs (179 to 181 atoms): 25 s each on one H200.", "RPBE stresses of the perfect crystal, for its lattice, in the DFT code (1 atoms): 5 s on 16 vCPUs (AMD EPYC).", "RPBE single point, with a search for lower electronic states, in the DFT code, 4 runs (179 to 181 atoms): 26 to 31 s each on one H200.", "r²SCAN relaxations of forms, paths and saddles in the DFT code, 16 runs (181 atoms): 12 to 65 s each on one H100.", "force constants on the learned potential PET-MAD, from which DFT's optimiser starts, 14 runs (181 atoms): 71 to 206 s each on 8 vCPUs (AMD EPYC 9755).", "r²SCAN single point, with a search for lower electronic states, in the DFT code, 8 runs (181 atoms): 62 to 72 s each on one H100.", "PBEsol single point, with a search for lower electronic states, in the DFT code, 2 runs (181 atoms): 29 to 31 s each on one H100.", "RPBE single point, with a search for lower electronic states, in the DFT code, 2 runs (181 atoms): 32 to 36 s each on one H100.", "r²SCAN single point, with a search for lower electronic states, in the DFT code, 2 runs (108 to 180 atoms): 371 to 819 s each on 16 vCPUs (AMD EPYC).", "PBEsol single point, with a search for lower electronic states, in the DFT code (180 atoms): 609 s on 16 vCPUs (AMD EPYC).", "RPBE single point, with a search for lower electronic states, in the DFT code (180 atoms): 500 s on 16 vCPUs (AMD EPYC).", "r²SCAN relaxations of forms, paths and saddles in the DFT code, 6 runs (107 to 108 atoms): 161 to 546 s each on 8 vCPUs (AMD EPYC, Intel Xeon).", "PBEsol single point, with a search for lower electronic states, in the DFT code, 5 runs (107 to 108 atoms): 311 to 599 s each on 8 vCPUs (AMD EPYC, Intel Xeon).", "RPBE single point, with a search for lower electronic states, in the DFT code, 5 runs (107 to 108 atoms): 339 to 567 s each on 8 vCPUs (AMD EPYC)."]}